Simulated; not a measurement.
{"formula": "LaNiAuGe2", "space_group": "I-4m2", "property": "plasma frequency and Fermi velocity", "method": {"name": "r²SCAN", "program": "The DFT code and BoltzTraP2 26.3.1", "known_error": "In our tests on 28 metals, its plasma frequencies missed the measured ones by 13% in the median and were mostly too high, most of all in the magnets Fe and FeSn, at 1.7 and 2.6 times the measured."}, "notes": ["BoltzTraP2 interpolated the bands from 180 irreducible k-points. The sums over the Fermi surface are at 300 K, without spin–orbit coupling. The plasma frequency is Drude's, unscreened. All electrons are taken to have one mean free path λ, which isn't calculated. Correlations that make electrons heavier are left out."], "caution": "The crystal's structure or ground state is in some doubt; see the notes after the results.", "structure": {"cell": {"a": 4.319, "c": 10.251}, "sites": [["La", "2a", 0, 0, 0], ["Ni", "2c", 0, 0.5, 0.25], ["Au", "2d", 0, 0.5, 0.75], ["Ge", "4e", 0, 0, 0.3765]], "relaxed_in": "r²SCAN", "starting_structure": "a guess, made by putting other elements into a known structure and scaling its cell"}, "values": {"plasma_frequency_eV": 4.89, "rms_fermi_velocity_1e5_m_per_s": 6.42, "resistivity_times_mean_free_path_1e-16_ohm_m2": 13.6, "lowest_plasma_frequency_eV": 4.28, "highest_plasma_frequency_eV": 5.91, "resistivity_times_mean_free_path_along_best_axis_1e-16_ohm_m2": 9.77, "resistivity_times_mean_free_path_along_worst_axis_1e-16_ohm_m2": 16.8}, "ground_state": {"method": "r²SCAN", "program": "dft", "energy_above_hull_meV_per_atom": 101, "magnetic_order": "none"}, "notes_on_the_results": {"notes": ["The plasma frequency is 4.28 eV in the ab plane and 5.91 along c, with a root mean square of 4.89. On their own k-mesh, these sums have 0.42 states per eV and atom at the Fermi level.", "The resistivity times λ is 16.8 × 10⁻¹⁶ Ω m² in the ab plane and 9.77 along c, with a harmonic mean of 13.6.", "The remaining notes are on the crystal's structure and ground state.", "The crystal lies 101 meV per atom above another structure of this formula, one built by analogy with a form of LaNiCuGe₂, in space group P4/nmm."]}, "run_times": {"this_property": ["r²SCAN single point with band energies, 3 runs (5 atoms, 512 k-points): from 20 s (bands at 89 k-points) to 1.8 min (bands at 320 k-points) on 4 vCPUs (Intel Xeon), summing to 2.6 min.", "BoltzTraP2, band interpolation and Boltzmann transport, 2 runs (5 atoms, 4 bands): 5 s (89 irreducible k-points) and 5 s (180 irreducible k-points) on 4 vCPUs (AMD EPYC).", "Together these used 11 vCPU-minutes."]}}